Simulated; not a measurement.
{"formula": "RaH2SiP4O14", "space_group": "P-1", "property": "orbital make-up of the electronic states", "method": {"name": "r²SCAN, with Löwdin's projections of the states", "program": "our DFT code", "known_error": "In our tests on 61 crystals, our DFT code and VASP agreed within 0.05 eV on a centre and 1 point on a share nine times in ten, but another choice of orbitals often changes a share by 10 to 60% of itself, and typically moves a centre by 0.1 eV, or by 0.3 for an early metal's d and 0.7 for a metal's p."}, "notes": ["Our DFT code projects the states on free atoms' orbitals, made orthogonal by Löwdin's method, and our own script averages over energy, so counts and shares are approximate.", "A shell's centre is the mean energy of the middle 80% of its filled states, over all its element's atoms, and its marks are the means around their 10% and 90% points. Its count includes its share of the bonds, so a formally empty shell has one too.", "What a shell has below the lowest energy that is counted, as in the 2s bands of N, O and F, is left out, so its count can be short.", "Energies are from the valence-band top, and states are counted down to −12 eV. A shell may have gaps between its marks, so its centre is a mean and needn't be a level. Weight in a distant band can pull a mark far out, and the centre too.", "The shares of the highest filled and the lowest empty state are means over any states that are degenerate with them. Those within 0.3 eV can differ, since a flatter band nearby can outweigh that state.", "The empty d shell of Ra is projected on for the shares, and not for the counts.", "The d shell of Ra is wide enough to take in part of the neighbours' states, so its weight in the filled states can be too high.", "The values leave out spin–orbit coupling.", "The remaining notes are on the crystal's structure and ground state.", "Nearly all the compounds of Ra from which the hull is built are copies of like elements' compounds, so a missing competing phase is likelier than usual.", "The gap in r²SCAN is typically 20 to 30% too narrow, by our tests."], "caution": "Some of these results are doubtful; see the notes after them.", "values": {"filled_shells": {"H 1s": {"electrons_per_atom": 0.4, "centre_eV": -7.53, "lower_mark_eV": -9.3, "upper_mark_eV": -3.9}, "Si 3p": {"electrons_per_atom": 1.0, "centre_eV": -6.92, "lower_mark_eV": -9.2, "upper_mark_eV": -3.7}, "P 3p": {"electrons_per_atom": 1.1, "centre_eV": -5.46, "lower_mark_eV": -8.9, "upper_mark_eV": -2.0}, "O 2p": {"electrons_per_atom": 5.1, "centre_eV": -2.84, "lower_mark_eV": -7.6, "upper_mark_eV": -0.4}}, "shares_within_0.3_eV_of_the_valence_band_top_percent": {"O 2p": 97, "the rest": 2}, "shares_within_0.3_eV_of_the_conduction_band_bottom_percent": {"Ra 6d": 7, "H 1s": 6, "O 2p": 4, "P 3p": 1, "the rest": 83}, "shares_of_the_highest_filled_state_percent": {"O 2p": 98, "the rest": 1}, "shares_of_the_lowest_empty_state_percent": {"H 1s": 5, "Ra 6d": 5, "O 2p": 3, "the rest": 87}}, "structure": {"cell": {"a": 4.637, "b": 6.625, "c": 9.122, "alpha": 76.3, "beta": 85.4, "gamma": 75.49}, "sites": [["Ra", "1a", 0, 0, 0], ["H", "2i", 0.4642, 0.4495, 0.1741], ["Si", "1b", 0, 0, 0.5], ["P", "2i", 0.0902, 0.5684, 0.7349], ["P", "2i", 0.411, 0.1734, 0.6623], ["O", "2i", 0.0736, 0.2231, 0.3654], ["O", "2i", 0.122, 0.548, 0.1705], ["O", "2i", 0.1485, 0.0794, 0.6447], ["O", "2i", 0.2841, 0.4293, 0.6257], ["O", "2i", 0.3138, 0.6177, 0.8325], ["O", "2i", 0.3545, 0.8503, 0.462], ["O", "2i", 0.4918, 0.9007, 0.1775]], "relaxed_in": "r²SCAN", "starting_structure": "a guess, made by putting other elements into another crystal's structure, with its cell estimated from like compounds, by learned potentials and a fit to DFT's volumes"}, "ground_state": {"method": "r²SCAN", "program": "our DFT code", "energy_above_hull_meV_per_atom": 0, "magnetic_order": "none"}, "notes_on_the_results": {"notes": ["The rest of the states lies in shells that aren't named, such as most elements' outer s, or in no orbital, as between the atoms. At the conduction-band bottom it is so large that the named shells are a poor description. Most metals' empty p shells aren't projected on, so their neighbours' counts and shares take in part of that weight."]}, "run_times": {"this_property": ["Our DFT code, r²SCAN single point with density of states, 2 runs (22 atoms, 72 k-points, 819-point k-mesh for the density of states): 74 s to 1.8 min each on 16 vCPUs (Intel Xeon).", "Of these, the runs added for the analysis of the shells (methods run: r²SCAN) used 20 vCPU-minutes.", "Of these, the runs added for the analysis of the band edges (methods run: r²SCAN) used 29 vCPU-minutes.", "A calculation may also rest on runs that weren't added for it."]}}